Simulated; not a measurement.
{"material": "P4/nmm AgLaOS(102) on Fm-3m MgSe(100)", "family": "junctions of semiconductors and insulators", "design": {"substrate": "MgSe", "film": "AgLaOS", "fit": 1}, "method": "One abrupt interface between two stoichiometric slabs in vacuum, at 0 K, with the film strained to the substrate. Each crystal was relaxed beforehand in r²SCAN+rVV10 in VASP. The learned potential PET-MAD ranked its faces and endings, and with D3 chose the arrangement, and but for a ferromagnet set the film's thinning and inner displacements and each slab's far face, which DFT holds as they are. r²SCAN+rVV10 in our DFT code (PAW, 480 eV, dipole correction) relaxed up to 6 Å on each side of the interface, and the same atoms of each slab alone, for up to three pairs of endings. The values are those of the pair with the highest work of separation less what its two cuts cost in the potential. Band edges are those of the unstrained bulk crystals in HSE06, plus any spin–orbit shift from r²SCAN in VASP, lined up by the atoms' potentials in each slab's middle, and followed to the interface along any field there.", "check_against_measurements": {"summary": "The valence offsets were compared with published measurements on 103 pairs, whatever face was measured, and the conduction offsets on 40, many of them derived from measured gaps. They were 0.91 and 0.93 eV off (root mean square). Half of the valence offsets were within 0.38 eV, but 19 missed by over 1 eV, and the worst by 3.9 eV. Sorted afterwards, those with a face that is said to be made neutral by a partly filled plane, or with a warning of a field, did no better than predicting no change, and those with a gap of over 6 eV were about 1.2 eV off. The work and the dipole are unchecked. About a fifth of the library was added after this comparison: most of its magnets, ordered alloys and semimetals, every crystal of over 24 atoms, and those with Pr, Nd or a noble gas.", "properties": {"valence offset": {"bar": "missed, with a mean error in a change of 0.92 eV, against a bar of 0.35 and 1.76 for predicting no change", "least_change_taken_as_resolved": "0.95 eV"}, "conduction offset": {"bar": "missed, with a mean error in a change of 0.70 eV, against a bar of 0.35 and 1.42 for predicting no change", "least_change_taken_as_resolved": "0.95 eV"}}}, "known_limit": "Our DFT code often warns that a k-mesh, which is shifted off Γ, lacks the crystal's symmetry. For 107 bulk crystals with that warning, the HSE06 gaps were within 0.1 eV of VASP's. Its effect on the slabs is untested.", "warnings": ["Nothing tests whether the two crystals would react, or whether this interface could be grown. Other faces, endings or oxygen contents can give very different values."], "substrate": {"formula": "MgSe", "space_group": "Fm-3m", "lattice_lengths_A": [5.451, 5.451, 5.451], "face": "(100)", "cells_in_the_ending": 1, "outer_planes_before_relaxing": "MgSe, MgSe at 2.7 Å", "hse06_gap_eV": 2.54, "spin_orbit_coupling_included": true, "bare_ionisation_energy_eV": 5.51, "bare_electron_affinity_eV": 2.97}, "film": {"formula": "AgLaOS", "space_group": "P4/nmm", "lattice_lengths_A": [4.052, 4.052, 9.009], "face": "(102)", "cells_in_the_ending": 1, "outer_planes_before_relaxing": "AgO, S at 0.3 Å, La₂ at 0.8 Å, S at 1.2 Å", "hse06_gap_eV": 2.39, "spin_orbit_coupling_included": true, "bare_ionisation_energy_eV": 5.21, "bare_electron_affinity_eV": 2.82}, "fit": "1 cell of AgLaOS(102) on 3 of MgSe(100), with [010] along [011], in 44.6 Å² and 90 atoms; the film is strained by −4.6% and −4.9% in the plane and +5.1% along its normal", "values": {"valence_offset_eV": 0.11, "conduction_offset_eV": -0.03, "work_of_separation_J_per_m2": 1.24, "shortest_distance_across_A": 1.97, "interface_dipole_eV": -0.18, "alignment": "between types I and II, as the two conduction edges are nearly level"}, "standard_errors": {}, "definitions": {"valence_offset_eV": "The film's valence edge less the substrate's.", "conduction_offset_eV": "The film's conduction edge less the substrate's.", "work_of_separation_J_per_m2": "The energy to part the interface into two relaxed slabs, with the film still strained.", "shortest_distance_across_A": "The shortest distance between an atom of the substrate and one of the film.", "interface_dipole_eV": "How far joining raises the film's levels against the substrate's, from where a common vacuum level puts them."}, "search": ["the learned potential PET-MAD, with D3's dispersion, relaxed 32 placings, and has a work of separation of 1.33 J/m² for this one", "MgSe ends, before relaxing and in one cell of its face, in MgSe, MgSe at 2.7 Å", "AgLaOS ends, before relaxing and in one cell of its face, in AgO, S at 0.3 Å, La₂ at 0.8 Å, S at 1.2 Å"], "other_endings": [], "bonding": "shortest distance across 1.97 Å (O–Mg, the film's atom first); contacts within 1.17 times their covalent radii and 0.7 Å of both atoms' shortest: O–Mg 2.2 per nm² at 1.97 Å, S–Mg 2.2 per nm² at 2.61 Å, Ag–Mg 4.5 per nm² at 2.87–3.20 Å, Ag–Se 4.5 per nm² at 2.92–2.93 Å, La–Se 6.7 per nm² at 3.21–3.50 Å", "structure": {"cell_A": [[3.854, 0.0, 0.0], [0.0, 11.563, 0.0], [0.0, 0.0, 50.4]], "symbols": "Mg Se Mg Se Mg Se Mg Se Mg Se Mg Se Mg Se Mg Se Mg Se Mg Se Mg Se Mg Se Mg Se Mg Se Mg Se Mg Se Mg Se Mg Se Mg Se Mg Se Mg Se Ag O S La La S Ag O Ag O S La La S Ag O Ag O S La La S Ag O Ag O S La La S Ag O Ag O S La La S Ag O Ag O S La La S Ag O", "substrate_atoms": 42, "positions_from_the_learned_potential_A": [[0.01, 3.85, 7.39], [1.93, 1.92, 7.18], [1.93, 1.93, 9.92], [3.85, 3.85, 10.02], [0.0, 3.85, 12.71], [1.93, 1.93, 12.71], [1.93, 1.93, 15.44], [0.0, 3.85, 15.44], [0.0, 3.85, 18.16], [1.93, 1.93, 18.16], [1.93, 1.98, 20.87], [0.0, 3.85, 20.9], [0.0, 11.54, 23.34], [1.93, 1.9, 23.61], [0.01, 7.71, 7.39], [1.93, 5.77, 7.18], [1.93, 5.78, 9.92], [3.85, 7.71, 10.02], [0.0, 7.71, 12.71], [1.93, 5.78, 12.71], [1.93, 5.78, 15.44], [0.0, 7.71, 15.44], [0.0, 7.71, 18.16], [1.93, 5.78, 18.16], [1.93, 5.79, 20.88], [3.85, 7.74, 20.94], [0.0, 3.93, 23.7], [1.93, 5.77, 23.53], [0.01, 11.56, 7.39], [1.93, 9.63, 7.18], [1.93, 9.64, 9.92], [3.85, 11.56, 10.02], [0.0, 11.56, 12.71], [1.93, 9.64, 12.71], [1.93, 9.64, 15.44], [0.0, 11.56, 15.44], [0.0, 11.56, 18.16], [1.93, 9.64, 18.16], [1.93, 9.6, 20.9], [0.0, 11.55, 20.81], [0.0, 7.64, 23.74], [1.93, 9.72, 23.82], [1.94, 4.26, 43.15], [1.94, 10.02, 43.22], [1.94, 1.73, 42.91], [1.94, 7.85, 42.34], [0.01, 10.99, 42.42], [0.01, 5.56, 42.18], [0.01, 2.97, 41.62], [0.01, 8.83, 41.55], [1.94, 1.69, 40.16], [1.94, 7.46, 40.05], [1.94, 10.72, 39.73], [1.94, 5.21, 39.32], [0.01, 8.43, 39.17], [0.02, 2.91, 38.84], [0.01, 0.4, 38.47], [0.01, 6.19, 38.48], [1.94, 10.65, 36.96], [1.94, 4.84, 36.96], [1.94, 8.12, 36.6], [1.94, 2.63, 36.17], [0.01, 5.81, 36.11], [0.01, 0.31, 35.69], [0.01, 9.34, 35.31], [0.01, 3.6, 35.32], [1.94, 8.07, 33.79], [1.94, 2.26, 33.79], [1.94, 5.53, 33.44], [1.94, 0.04, 33.0], [0.01, 3.22, 32.94], [0.01, 9.29, 32.52], [0.01, 6.75, 32.15], [0.01, 1.01, 32.16], [1.94, 5.51, 30.57], [1.94, 11.21, 30.65], [1.94, 2.97, 30.35], [1.94, 9.01, 29.88], [0.01, 0.65, 29.79], [0.02, 6.68, 29.28], [0.01, 4.06, 29.0], [0.01, 9.96, 29.04], [1.94, 2.9, 27.3], [1.94, 8.64, 27.47], [1.94, 0.41, 27.24], [1.93, 6.48, 26.64], [0.01, 9.69, 26.7], [0.01, 4.21, 26.28], [0.01, 1.46, 25.74], [0.01, 7.5, 25.71]], "relaxed_positions_A": [[0.01, 3.85, 7.39], [1.93, 1.92, 7.18], [1.93, 1.93, 9.92], [3.85, 3.85, 10.02], [0.0, 3.85, 12.71], [1.93, 1.93, 12.71], [1.93, 1.93, 15.44], [0.0, 3.85, 15.44], [0.0, 3.85, 18.16], [1.93, 1.93, 18.16], [1.93, 1.97, 20.9], [0.0, 3.85, 20.9], [0.0, 11.54, 23.36], [1.93, 1.9, 23.64], [0.01, 7.71, 7.39], [1.93, 5.77, 7.18], [1.93, 5.78, 9.92], [3.85, 7.71, 10.02], [0.0, 7.71, 12.71], [1.93, 5.78, 12.71], [1.93, 5.78, 15.44], [0.0, 7.71, 15.44], [0.0, 7.71, 18.16], [1.93, 5.78, 18.16], [1.93, 5.78, 20.9], [3.86, 7.74, 20.94], [0.0, 3.93, 23.72], [1.93, 5.75, 23.54], [0.01, 11.56, 7.39], [1.93, 9.63, 7.18], [1.93, 9.64, 9.92], [3.85, 11.56, 10.02], [0.0, 11.56, 12.71], [1.93, 9.64, 12.71], [1.93, 9.64, 15.44], [0.0, 11.56, 15.44], [0.0, 11.56, 18.16], [1.93, 9.64, 18.16], [1.93, 9.6, 20.93], [0.0, 11.55, 20.82], [0.0, 7.61, 23.75], [1.93, 9.72, 23.81], [1.94, 4.25, 43.19], [1.94, 10.01, 43.26], [1.94, 1.72, 42.94], [1.94, 7.84, 42.38], [0.01, 10.98, 42.46], [0.01, 5.56, 42.22], [0.01, 2.96, 41.66], [0.01, 8.82, 41.59], [1.94, 1.68, 40.2], [1.94, 7.45, 40.09], [1.94, 10.72, 39.77], [1.93, 5.21, 39.36], [0.01, 8.42, 39.21], [0.01, 2.91, 38.87], [0.01, 0.4, 38.51], [0.01, 6.18, 38.52], [1.94, 10.64, 36.99], [1.94, 4.83, 36.99], [1.94, 8.11, 36.64], [1.94, 2.62, 36.21], [0.01, 5.8, 36.15], [0.01, 0.3, 35.73], [0.01, 9.33, 35.35], [0.01, 3.59, 35.36], [1.94, 8.06, 33.83], [1.94, 2.25, 33.83], [1.94, 5.53, 33.47], [1.94, 0.04, 33.04], [0.01, 3.21, 32.98], [0.01, 9.28, 32.56], [0.01, 6.74, 32.19], [0.01, 1.0, 32.2], [1.94, 5.49, 30.65], [1.94, 11.21, 30.68], [1.94, 2.96, 30.36], [1.94, 9.0, 29.92], [0.01, 0.64, 29.82], [0.01, 6.69, 29.33], [0.01, 4.12, 29.03], [0.01, 9.96, 29.06], [1.94, 2.91, 27.42], [1.94, 8.63, 27.49], [1.94, 0.41, 27.24], [1.93, 6.48, 26.67], [0.01, 9.68, 26.73], [0.01, 4.19, 26.31], [0.01, 1.5, 25.8], [0.01, 7.48, 25.72]], "largest_force_eV_per_A": 0.01}, "notes_on_the_results": {"warnings": ["In the slab of AgLaOS, the elements' potentials have shifted from the bulk's by amounts that differ by 0.62 eV, and their mean places its edges."]}, "run_times": ["structure search with the learned potential PET-MAD and D3 (90 atoms): 104 s on 16 vCPUs (AMD EPYC).", "r²SCAN+rVV10 potentials and edges of a bulk crystal in our DFT code, 2 runs (2 to 8 atoms): 5 to 13 s each on 16 vCPUs (AMD EPYC, Intel Xeon).", "HSE06 band edges of a bulk crystal in our DFT code, 2 runs (2 to 8 atoms): 6 to 17 s each on 16 vCPUs (AMD EPYC, Intel Xeon).", "r²SCAN+rVV10 relaxation of a slab in our DFT code, 3 runs (42 to 90 atoms): 30 to 275 s each on 16 vCPUs (AMD EPYC).", "r²SCAN+rVV10 single point of a slab in our DFT code, 3 runs (42 to 90 atoms): 18 to 74 s each on 16 vCPUs (AMD EPYC)."]}